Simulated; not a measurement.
{"formula": "RaAu2F8", "space_group": "I-4", "property": "orbital make-up of the electronic states", "method": {"name": "r²SCAN, with Löwdin's projections of the states", "program": "our DFT code", "known_error": "In our tests on 61 crystals, our DFT code and VASP agreed within 0.05 eV on a centre and 1 point on a share nine times in ten, but another choice of orbitals often changes a share by 10 to 60% of itself, and typically moves a centre by 0.1 eV, or by 0.3 for an early metal's d and 0.7 for a metal's p."}, "notes": ["Our DFT code projects the states on free atoms' orbitals, made orthogonal by Löwdin's method, and our own script averages over energy, so counts and shares are approximate.", "A shell's centre is the mean energy of the middle 80% of its filled states, over all its element's atoms, and its marks are the means around their 10% and 90% points. Its count includes its share of the bonds, so a formally empty shell has one too.", "What a shell has below the lowest energy that is counted, as in the 2s bands of N, O and F, is left out, so its count can be short.", "Energies are from the valence-band top, and states are counted down to −12 eV. A shell may have gaps between its marks, so its centre is a mean and needn't be a level. Weight in a distant band can pull a mark far out, and the centre too.", "The shares of the highest filled and the lowest empty state are means over any states that are degenerate with them. Those within 0.3 eV can differ, since a flatter band nearby can outweigh that state.", "The rest of the states lies in shells that aren't named, such as most elements' outer s, or in no orbital, as between the atoms. Most metals' empty p shells aren't projected on, so their neighbours' counts and shares take in part of that weight.", "The empty d shell of Ra is projected on for the shares, and not for the counts.", "The d shell of Ra is wide enough to take in part of the neighbours' states, so its weight in the filled states can be too high.", "These states are calculated without spin–orbit coupling, which would split Au 5d.", "The remaining notes are on the crystal's structure and ground state.", "Rough estimates, from structures that learned potentials relaxed, put some other structures of this formula higher, and DFT didn't calculate them.", "Nearly all the compounds of Ra from which the hull is built are copies of like elements' compounds, so a missing competing phase is likelier than usual.", "In our tests on compounds of Rh, Ir, Pd, Pt or Au with oxygen or a halogen, the gap in r²SCAN was typically 30 to 50% narrower than HSE06's, which may itself be too wide.", "With spin–orbit coupling a gap in r²SCAN is usually too narrow, so it needn't be nearer the real one than the gap without."], "values": {"filled_shells": {"Au 5d": {"electrons_per_atom": 8.6, "centre_eV": -2.51, "lower_mark_eV": -5.5, "upper_mark_eV": -0.1}, "F 2p": {"electrons_per_atom": 5.6, "centre_eV": -2.53, "lower_mark_eV": -5.2, "upper_mark_eV": -0.4}}, "shares_within_0.3_eV_of_the_valence_band_top_percent": {"F 2p": 55, "Au 5d": 44, "the rest": 1}, "shares_within_0.3_eV_of_the_conduction_band_bottom_percent": {"Au 5d": 49, "F 2p": 45, "Ra 6d": 1, "the rest": 4}, "shares_of_the_highest_filled_state_percent": {"F 2p": 57, "Au 5d": 41, "the rest": 2}, "shares_of_the_lowest_empty_state_percent": {"Au 5d": 50, "F 2p": 43, "Ra 6d": 2, "the rest": 5}}, "structure": {"cell": {"a": 9.929, "c": 7.609}, "sites": [["Ra", "2a", 0, 0, 0], ["Ra", "2c", 0, 0.5, 0.25], ["Au", "8g", 0.1624, 0.219, 0.6252], ["F", "8g", 0.0175, 0.8189, 0.7071], ["F", "8g", 0.0462, 0.7848, 0.2792], ["F", "8g", 0.108, 0.6101, 0.9629], ["F", "8g", 0.1558, 0.25, 0.0418]], "relaxed_in": "r²SCAN", "starting_structure": "a guess, made by putting other elements into another crystal's structure, with its cell estimated from like compounds, by learned potentials and a fit to DFT's volumes"}, "ground_state": {"method": "r²SCAN", "program": "our DFT code", "energy_above_hull_meV_per_atom": 0, "magnetic_order": "none"}, "run_times": {"this_property": ["Our DFT code, r²SCAN single point with density of states, 2 runs (22 atoms, 4×4×4 k-mesh, 9×9×9 k-mesh for the density of states): 85 s to 1.9 min each on 16 vCPUs (Intel Xeon).", "Of these, the runs added for the analysis of the shells (methods run: r²SCAN) used 23 vCPU-minutes.", "Of these, the runs added for the analysis of the band edges (methods run: r²SCAN) used 30 vCPU-minutes.", "A calculation may also rest on runs that weren't added for it."]}}